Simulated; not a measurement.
{"material": "P6₃mc ZnO(10-10) on Pmc2₁ AlInN₂(010) [wurtzite (10-10)]", "family": "junctions of semiconductors and insulators", "design": {"substrate": "AlInN2", "film": "ZnO", "fit": 1}, "method": "One abrupt interface between two stoichiometric slabs in vacuum, at 0 K, with the film strained to the substrate. Indices are on the axes of each space group's standard setting. Each crystal was relaxed beforehand in r²SCAN+rVV10 in VASP. The learned potential PET-MAD ranked its faces and endings, and with D3 chose the arrangement, and but for magnetic metals and some other magnets set the film's thinning and inner displacements and each slab's far face, which DFT holds as they are. r²SCAN+rVV10 in our DFT code (PAW, 480 eV, dipole correction) relaxed up to 6 Å on each side of the interface, and the same atoms of each slab alone, for up to three pairs of endings. The values are those of the pair with the highest work of separation less the cost of its two cuts, which is the potential's less what the bare slabs gain in DFT. Band edges are those of the unstrained bulk crystals in HSE06, plus any spin–orbit shift from r²SCAN in VASP, lined up by the atoms' potentials in each slab's middle, and followed to the interface along any field there.", "check_against_measurements": {"summary": "The valence offsets were compared with published measurements on 103 pairs, whatever face was measured, and the conduction offsets on 40, many of them derived from measured gaps. They were 0.91 and 0.93 eV off (root mean square). Half of the valence offsets were within 0.38 eV, but 19 missed by over 1 eV, and the worst by 3.9 eV. Sorted afterwards, those with a face that is said to be made neutral by a partly filled plane, or with a warning of a field, did no better than predicting no change, and those with a gap of over 6 eV were about 1.2 eV off. The work and the dipole are unchecked. About a fifth of the library was added after this comparison: most of its magnets, ordered alloys and semimetals, every crystal of over 24 atoms, and those with Pr, Nd or a noble gas.", "properties": {"valence offset": {"bar": "missed, with a mean error in a change of 0.92 eV, against a bar of 0.35 and 1.76 for predicting no change", "least_change_taken_as_resolved": "0.95 eV"}, "conduction offset": {"bar": "missed, with a mean error in a change of 0.70 eV, against a bar of 0.35 and 1.42 for predicting no change", "least_change_taken_as_resolved": "0.95 eV"}}}, "warnings": ["Under this face, AlInN₂'s ordered cell has planes with unlike shares of In and Al, where a random alloy's are alike. So its bare levels and the values belong to this ordering and ending, and needn't be the alloy's.", "AlInN₂ is a small ordered cell, which stands for a crystal whose mixed atoms are usually disordered. Its gap and band edges may differ from a random one's by a few tenths of an eV.", "Nothing tests how far the two crystals would react in time, or whether this interface could be grown. Other faces, endings or oxygen contents can give very different values."], "substrate": {"formula": "AlInN2", "space_group": "Pmc2_1", "lattice_lengths_A": [3.288, 5.762, 5.368], "face": "(010)", "cells_in_the_ending": 1, "outer_planes_before_relaxing": "InN, AlN at 1.0 Å, AlN at 2.7 Å", "on_the_relaxed_bare_face": "each element's outermost atom lies at a depth of 0.0 Å for N, 0.1 Å for In and 0.8 Å for Al", "hse06_gap_eV": 2.51, "r2scan_rvv10_gap_without_spin_orbit_coupling_eV": 1.75, "spin_orbit_coupling_included": true, "bare_ionisation_energy_eV": 6.04, "bare_electron_affinity_eV": 3.52}, "film": {"formula": "ZnO", "space_group": "P6_3mc", "lattice_lengths_A": [3.232, 3.232, 5.202], "face": "(10-10)", "cells_in_the_ending": 1, "outer_planes_before_relaxing": "ZnO, ZnO at 0.9 Å, ZnO at 2.8 Å", "on_the_relaxed_bare_face": "each element's outermost atom lies at a depth of 0.0 Å for O and 0.3 Å for Zn", "note": "The lattice lengths are the unstrained crystal's, and the bare levels the strained film's.", "hse06_gap_eV": 2.52, "r2scan_rvv10_gap_without_spin_orbit_coupling_eV": 1.19, "spin_orbit_coupling_included": true, "bare_ionisation_energy_eV": 6.97, "bare_electron_affinity_eV": 4.45}, "fit": "1 cell of ZnO(10-10) on 1 of AlInN₂(010), with [1-210] along [100], in 17.7 Å² and 64 atoms; the film is strained by +3.2% and +1.7% in the plane and −2.6% along its normal", "values": {"valence_offset_eV": -0.61, "conduction_offset_eV": -0.61, "work_of_separation_J_per_m2": 3.03, "shortest_distance_across_A": 1.98, "interface_dipole_eV": 0.32, "alignment": "staggered (type II), with the lower conduction edge in ZnO and the higher valence edge in AlInN₂"}, "standard_errors": {}, "definitions": {"valence_offset_eV": "The film's valence edge less the substrate's.", "conduction_offset_eV": "The film's conduction edge less the substrate's.", "work_of_separation_J_per_m2": "The energy to part the interface into two relaxed slabs, with the film still strained.", "shortest_distance_across_A": "The shortest distance between an atom of the substrate and one of the film.", "interface_dipole_eV": "How far joining raises the film's levels against the substrate's, from where a common vacuum level puts them."}, "search": ["the learned potential PET-MAD, with D3's dispersion, relaxed 32 placings, and has a work of separation of 2.97 J/m² for this one", "AlInN₂ ends, before relaxing and in one cell of its face, in InN, AlN at 1.0 Å, AlN at 2.7 Å", "ZnO ends, before relaxing and in one cell of its face, in ZnO, ZnO at 0.9 Å, ZnO at 2.8 Å", "AlInN₂'s indices are on its ordered cell's axes, and its (010) is the (10-10) face of its parent wurtzite"], "other_endings": [], "bonding": "shortest distance across 1.98 Å (Zn–N, the film's atom first); contacts within 1.17 times their covalent radii and 0.7 Å of both atoms' shortest: Zn–N 5.7 per nm² at 1.98 Å, O–In 5.7 per nm² at 2.13 Å", "structure": {"cell_A": [[3.288, 0.0, 0.0], [0.0, 5.368, 0.0], [0.0, 0.0, 56.0]], "symbols": "In N Al N N Al N In In N Al N N Al N In In N Al N N Al N In In N Al N N Al N In Zn O Zn O Zn O Zn O Zn O Zn O Zn O Zn O Zn O Zn O Zn O Zn O Zn O Zn O Zn O Zn O", "substrate_atoms": 32, "positions_from_the_learned_potential_A": [[3.29, 5.17, 6.81], [3.29, 3.13, 6.65], [1.64, 2.66, 7.43], [1.64, 0.78, 7.67], [1.64, 3.48, 9.19], [1.64, 5.35, 9.41], [3.29, 0.51, 10.23], [3.29, 2.69, 10.29], [0.0, 5.36, 12.32], [0.0, 3.18, 12.4], [1.64, 2.67, 13.26], [1.64, 0.8, 13.42], [1.64, 3.48, 14.96], [1.64, 5.36, 15.11], [0.0, 0.5, 15.98], [0.0, 2.68, 16.05], [0.0, 5.36, 18.08], [0.0, 3.18, 18.16], [1.64, 2.67, 19.03], [1.64, 0.8, 19.18], [1.64, 3.48, 20.72], [1.64, 5.36, 20.87], [0.0, 0.5, 21.74], [0.0, 2.68, 21.82], [3.29, 5.37, 23.84], [0.0, 3.19, 23.91], [1.65, 2.67, 24.76], [1.64, 0.79, 24.92], [1.65, 3.48, 26.47], [1.65, 5.36, 26.64], [0.0, 0.49, 27.49], [0.0, 2.63, 27.5], [0.0, 2.45, 49.08], [0.0, 0.62, 49.35], [1.65, 5.31, 48.65], [1.65, 3.32, 48.57], [1.64, 2.61, 46.65], [1.65, 0.64, 46.7], [0.0, 5.33, 45.86], [0.0, 3.33, 45.85], [0.0, 2.63, 43.99], [0.0, 0.63, 43.98], [1.65, 5.32, 43.11], [1.65, 3.32, 43.12], [1.65, 2.63, 41.27], [1.65, 0.63, 41.26], [0.0, 5.32, 40.39], [0.0, 3.32, 40.4], [0.0, 2.63, 38.54], [0.0, 0.63, 38.53], [1.65, 5.32, 37.66], [1.65, 3.32, 37.67], [1.65, 2.63, 35.81], [1.65, 0.63, 35.8], [0.0, 5.32, 34.93], [0.0, 3.32, 34.94], [0.0, 2.61, 33.1], [0.0, 0.62, 33.07], [1.65, 5.3, 32.2], [1.65, 3.31, 32.24], [1.65, 2.6, 30.41], [1.64, 0.61, 30.35], [0.0, 5.35, 29.4], [0.0, 3.29, 29.52]], "relaxed_positions_A": [[3.29, 5.17, 6.81], [3.29, 3.13, 6.65], [1.64, 2.66, 7.43], [1.64, 0.78, 7.67], [1.64, 3.48, 9.19], [1.64, 5.35, 9.41], [3.29, 0.51, 10.23], [3.29, 2.69, 10.29], [0.0, 5.36, 12.32], [0.0, 3.18, 12.4], [1.64, 2.67, 13.26], [1.64, 0.8, 13.42], [1.64, 3.48, 14.96], [1.64, 5.36, 15.11], [0.0, 0.5, 15.98], [0.0, 2.68, 16.05], [0.0, 5.36, 18.08], [0.0, 3.18, 18.16], [1.64, 2.67, 19.03], [1.64, 0.8, 19.18], [1.64, 3.48, 20.72], [1.64, 5.36, 20.87], [0.0, 0.5, 21.74], [0.0, 2.68, 21.82], [3.29, 5.37, 23.84], [0.0, 3.19, 23.92], [1.64, 2.67, 24.77], [1.64, 0.8, 24.94], [1.65, 3.48, 26.47], [1.65, 5.36, 26.65], [0.0, 0.49, 27.5], [0.0, 2.63, 27.5], [0.0, 2.44, 49.08], [0.0, 0.61, 49.36], [1.65, 5.3, 48.66], [1.65, 3.3, 48.57], [1.64, 2.6, 46.65], [1.65, 0.62, 46.7], [0.0, 5.32, 45.86], [0.0, 3.32, 45.85], [0.0, 2.62, 44.0], [0.0, 0.62, 43.99], [1.65, 5.31, 43.12], [1.65, 3.3, 43.13], [1.65, 2.62, 41.27], [1.65, 0.62, 41.26], [0.0, 5.31, 40.39], [0.0, 3.3, 40.4], [0.0, 2.62, 38.54], [0.0, 0.62, 38.53], [1.65, 5.31, 37.66], [1.65, 3.3, 37.67], [1.65, 2.62, 35.82], [1.65, 0.62, 35.81], [0.0, 5.31, 34.94], [0.0, 3.3, 34.95], [0.0, 2.6, 33.1], [0.0, 0.62, 33.08], [1.65, 5.29, 32.21], [1.65, 3.3, 32.25], [1.65, 2.59, 30.42], [1.65, 0.61, 30.36], [0.0, 5.34, 29.41], [0.0, 3.29, 29.53]], "largest_force_eV_per_A": 0.02}, "run_times": ["structure search with the learned potential PET-MAD and D3 (64 atoms): 123 s on 16 vCPUs (AMD EPYC).", "r²SCAN+rVV10 potentials and edges of a bulk crystal in our DFT code, 2 runs (4 to 8 atoms): 4 to 5 s each on 16 vCPUs (AMD EPYC).", "HSE06 band edges of a bulk crystal in our DFT code, 2 runs (4 to 8 atoms): 9 to 13 s each on 16 vCPUs (AMD EPYC, Intel Xeon).", "r²SCAN+rVV10 relaxation of a slab in our DFT code, 3 runs (32 to 64 atoms): 21 to 85 s each on 16 vCPUs (AMD EPYC).", "r²SCAN+rVV10 single point of a slab in our DFT code, 3 runs (32 to 64 atoms): 14 to 60 s each on 16 vCPUs (AMD EPYC, Intel Xeon)."]}